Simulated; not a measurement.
{"formula": "Ba2Cu3As4", "space_group": "Ibam", "property": "plasma frequency and Fermi velocity", "method": {"name": "r²SCAN", "program": "The DFT code and BoltzTraP2 26.3.1", "known_error": "In our tests on 28 metals, its plasma frequencies missed the measured ones by 13% in the median and were mostly too high, most of all in the magnets Fe and FeSn, at 1.7 and 2.6 times the measured."}, "notes": ["BoltzTraP2 interpolated the bands from 244 irreducible k-points. The sums over the Fermi surface are at 300 K, without spin–orbit coupling. The plasma frequency is Drude's, unscreened. All electrons are taken to have one mean free path λ, which isn't calculated. Correlations that make electrons heavier are left out."], "structure": {"cell": {"a": 9.872, "b": 12.673, "c": 6.389}, "sites": [["Ba", "8j", 0.2087, 0.3872, 0], ["Cu", "4a", 0, 0, 0.25], ["Cu", "8g", 0, 0.2233, 0.25], ["As", "8j", 0.1231, 0.6569, 0], ["As", "8j", 0.1265, 0.1187, 0]], "relaxed_in": "r²SCAN", "starting_structure": "a guess, made by putting other elements into another crystal's structure, and relaxing or resizing it with learned potentials"}, "values": {"plasma_frequency_eV": 2.67, "rms_fermi_velocity_1e5_m_per_s": 4.57, "resistivity_times_mean_free_path_1e-16_ohm_m2": 33.3, "lowest_plasma_frequency_eV": 2.22, "highest_plasma_frequency_eV": 3.0, "resistivity_times_mean_free_path_along_best_axis_1e-16_ohm_m2": 28.4, "resistivity_times_mean_free_path_along_worst_axis_1e-16_ohm_m2": 45.3}, "ground_state": {"method": "r²SCAN", "program": "dft", "energy_above_hull_meV_per_atom": 0, "magnetic_order": "none"}, "notes_on_the_results": {"notes": ["The plasma frequency is 3.00 eV along c, 2.74 along a and 2.22 along b, with a root mean square of 2.67. On their own k-mesh, these sums have 0.29 states per eV and atom at the Fermi level.", "The resistivity times λ is 28.4 × 10⁻¹⁶ Ω m² along c, 30.4 along a and 45.3 along b, with a harmonic mean of 33.3."]}, "run_times": {"this_property": ["r²SCAN single point with band energies, 5 runs (18 atoms, 135 k-points): from 13 s (bands at 38 k-points) to 80 s (bands at 320 k-points) on 16 vCPUs (AMD EPYC), summing to 4.1 min.", "BoltzTraP2, band interpolation and Boltzmann transport, 3 runs (18 atoms): from 2 s (4 bands, 38 irreducible k-points) to 4 s (5 bands, 244 irreducible k-points) on 4 vCPUs (Intel Xeon), summing to 8 s.", "Together these used 66 vCPU-minutes."]}}